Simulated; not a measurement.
{"material": "Pnma Na₂S₅(110) on R3m MoS₂(0001)", "family": "junctions of semiconductors and insulators", "design": {"substrate": "MoS2 R3m", "film": "Na2S5", "fit": 1}, "method": "One abrupt interface between two stoichiometric slabs in vacuum, at 0 K, with the film strained to the substrate. Indices are on the axes of each space group's standard setting. Each crystal was relaxed beforehand in r²SCAN+rVV10 in VASP. The learned potential PET-MAD ranked its faces and endings, and with D3 chose the arrangement, and but for magnetic metals and some other magnets set the film's thinning and inner displacements and each slab's far face, which DFT holds as they are. r²SCAN+rVV10 in our DFT code (PAW, 480 eV, dipole correction) relaxed up to 6 Å on each side of the interface, and the same atoms of each slab alone, for up to three pairs of endings. The values are those of the pair with the highest work of separation less the cost of its two cuts, which is the potential's less what the bare slabs gain in DFT. Band edges are those of the unstrained bulk crystals in HSE06, plus any spin–orbit shift from r²SCAN in VASP, lined up by the atoms' potentials in each slab's middle, and followed to the interface along any field there.", "check_against_measurements": {"summary": "The valence offsets were compared with published measurements on 103 pairs, whatever face was measured, and the conduction offsets on 40, many of them derived from measured gaps. They were 0.91 and 0.93 eV off (root mean square). Half of the valence offsets were within 0.38 eV, but 19 missed by over 1 eV, and the worst by 3.9 eV. Sorted afterwards, those with a face that is said to be made neutral by a partly filled plane, or with a warning of a field, did no better than predicting no change, and those with a gap of over 6 eV were about 1.2 eV off. The work and the dipole are unchecked. About a fifth of the library was added after this comparison: most of its magnets, ordered alloys and semimetals, every crystal of over 24 atoms, and those with Pr, Nd or a noble gas.", "properties": {"valence offset": {"bar": "missed, with a mean error in a change of 0.92 eV, against a bar of 0.35 and 1.76 for predicting no change", "least_change_taken_as_resolved": "0.95 eV"}, "conduction offset": {"bar": "missed, with a mean error in a change of 0.70 eV, against a bar of 0.35 and 1.42 for predicting no change", "least_change_taken_as_resolved": "0.95 eV"}}}, "known_limit": "Our DFT code often warns that a k-mesh, which is shifted off Γ, lacks the crystal's symmetry. For 107 bulk crystals with that warning, the HSE06 gaps were within 0.1 eV of VASP's. Its effect on the slabs is untested.", "warnings": ["Only those faces of Na₂S₅ that have small cells were tried, so it may have one of lower energy.", "Nothing tests how far the two crystals would react in time, or whether this interface could be grown. Other faces, endings or oxygen contents can give very different values."], "caution": "Some of these results are doubtful; see the notes after them.", "substrate": {"formula": "MoS2", "space_group": "R3m", "lattice_lengths_A": [3.178, 3.178, 18.608], "face": "(0001)", "cells_in_the_ending": 1, "outer_planes_before_relaxing": "S, Mo at 1.6 Å", "on_the_relaxed_bare_face": "each element's outermost atom lies at a depth of 0.0 Å for S and 1.6 Å for Mo", "hse06_gap_eV": 1.41, "r2scan_rvv10_gap_without_spin_orbit_coupling_eV": 1.02, "spin_orbit_coupling_included": true, "bare_ionisation_energy_eV": 5.74, "bare_electron_affinity_eV": 4.33}, "film": {"formula": "Na2S5", "space_group": "Pnma", "lattice_lengths_A": [7.573, 14.385, 5.74], "face": "(110)", "cells_in_the_ending": 1, "outer_planes_before_relaxing": "NaS, S at 0.9 Å, S₃ at 1.5 Å, Na₂ at 2.2 Å (the cut goes through a plane of NaS₂, and leaves it partly filled, with NaS)", "on_the_relaxed_bare_face": "each element's outermost atom lies at a depth of 0.0 Å for S and 0.2 Å for Na", "note": "The lattice lengths are the unstrained crystal's, and the bare levels the strained film's.", "hse06_gap_eV": 2.78, "r2scan_rvv10_gap_without_spin_orbit_coupling_eV": 1.96, "spin_orbit_coupling_included": false, "bare_ionisation_energy_eV": 4.99, "bare_electron_affinity_eV": 2.21}, "fit": "1 cell of Na₂S₅(110) on 10 of MoS₂(0001), with [001] along [10-10], in 87.4 Å² and 204 atoms; the film is strained by −2.3% and −4.1% in the plane and +3.2% along its normal", "values": {"valence_offset_eV": 0.26, "conduction_offset_eV": 1.63, "work_of_separation_J_per_m2": 0.22, "shortest_distance_across_A": 2.9, "interface_dipole_eV": -0.49, "alignment": "staggered (type II), with the lower conduction edge in MoS₂ and the higher valence edge in Na₂S₅"}, "standard_errors": {}, "definitions": {"valence_offset_eV": "The film's valence edge less the substrate's.", "conduction_offset_eV": "The film's conduction edge less the substrate's.", "work_of_separation_J_per_m2": "The energy to part the interface into two relaxed slabs, with the film still strained.", "shortest_distance_across_A": "The shortest distance between an atom of the substrate and one of the film.", "interface_dipole_eV": "How far joining raises the film's levels against the substrate's, from where a common vacuum level puts them."}, "search": ["the learned potential PET-MAD, with D3's dispersion, relaxed 32 placings, and has a work of separation of 0.28 J/m² for this one", "MoS₂ ends, before relaxing and in one cell of its face, in S, Mo at 1.6 Å", "Na₂S₅ ends, before relaxing and in one cell of its face, in NaS, S at 0.9 Å, S₃ at 1.5 Å, Na₂ at 2.2 Å (the cut goes through a plane of NaS₂, and leaves it partly filled, with NaS)"], "other_endings": [], "bonding": "shortest distance across 2.90 Å (Na–S, the film's atom first); contacts within 1.17 times their covalent radii and 0.7 Å of both atoms' shortest: Na–S 3.4 per nm² at 2.90–3.15 Å", "structure": {"cell_A": [[0.0, 5.504, 0.0], [-15.888, 0.0, 0.0], [0.0, 0.0, 60.48]], "symbols": "S Mo S S Mo S S Mo S S Mo S S Mo S S Mo S S Mo S S Mo S S Mo S S Mo S S Mo S S Mo S S Mo S S Mo S S Mo S S Mo S S Mo S S Mo S S Mo S S Mo S S Mo S S Mo S S Mo S S Mo S S Mo S S Mo S S Mo S S Mo S S Mo S S Mo S S Mo S S Mo S S Mo S S Mo S S Mo S S Mo S S Mo S S Mo S S Mo S S Mo S S Na S S S S Na Na S S S S S Na Na S S S S S Na Na S S S S S Na Na S S S S S Na Na S S S S S Na Na S S S S S Na Na S S S S S Na Na S S S S S Na Na S S S S S Na Na S S S S S Na Na S S S S Na S", "substrate_atoms": 120, "positions_from_the_learned_potential_A": [[-11.12, 0.93, 7.6], [-11.12, 2.76, 9.15], [-11.12, 0.93, 10.71], [-12.71, 0.0, 13.74], [-12.71, 1.83, 15.3], [-12.71, 0.0, 16.85], [-12.71, 1.83, 19.95], [-11.12, 0.92, 21.5], [-12.71, 1.83, 23.06], [-11.12, 0.9, 26.12], [-11.13, 2.73, 27.68], [-11.13, 0.89, 29.23], [-12.71, 3.68, 7.6], [-12.71, 0.01, 9.15], [-12.71, 3.68, 10.71], [-14.3, 2.75, 13.74], [-14.3, 4.59, 15.3], [-14.3, 2.75, 16.85], [-14.3, 4.59, 19.95], [-12.71, 3.67, 21.5], [-14.3, 4.59, 23.06], [-12.7, 3.65, 26.11], [-12.71, 5.48, 27.66], [-12.73, 3.65, 29.22], [-7.95, 0.93, 7.6], [-7.95, 2.76, 9.15], [-7.95, 0.93, 10.71], [-9.53, 0.0, 13.74], [-9.53, 1.83, 15.3], [-9.53, 0.0, 16.85], [-9.53, 1.83, 19.95], [-7.94, 0.92, 21.5], [-9.53, 1.83, 23.06], [-7.97, 0.91, 26.1], [-7.96, 2.74, 27.66], [-7.94, 0.9, 29.21], [-9.53, 3.68, 7.6], [-9.54, 0.01, 9.15], [-9.53, 3.68, 10.71], [-11.12, 2.75, 13.74], [-11.12, 4.59, 15.3], [-11.12, 2.75, 16.85], [-11.12, 4.59, 19.95], [-9.53, 3.67, 21.5], [-11.12, 4.59, 23.06], [-9.55, 3.66, 26.12], [-9.54, 5.49, 27.67], [-9.54, 3.65, 29.23], [-4.77, 0.93, 7.6], [-4.77, 2.76, 9.15], [-4.77, 0.93, 10.71], [-6.36, 0.0, 13.74], [-6.36, 1.83, 15.3], [-6.36, 0.0, 16.85], [-6.36, 1.83, 19.95], [-4.77, 0.92, 21.5], [-6.36, 1.83, 23.06], [-4.79, 0.91, 26.05], [-4.77, 2.74, 27.61], [-4.76, 0.91, 29.15], [-6.36, 3.68, 7.6], [-6.36, 0.01, 9.15], [-6.36, 3.68, 10.71], [-7.94, 2.75, 13.74], [-7.94, 4.59, 15.3], [-7.94, 2.75, 16.85], [-7.94, 4.59, 19.95], [-6.36, 3.67, 21.5], [-7.94, 4.59, 23.06], [-6.39, 3.65, 26.08], [-6.37, 5.5, 27.62], [-6.35, 3.66, 29.19], [-1.59, 0.93, 7.6], [-1.59, 2.76, 9.15], [-1.59, 0.93, 10.71], [-3.18, 0.0, 13.74], [-3.18, 1.83, 15.3], [-3.18, 0.0, 16.85], [-3.18, 1.83, 19.95], [-1.59, 0.92, 21.5], [-3.18, 1.83, 23.06], [-1.58, 0.9, 26.04], [-1.59, 2.74, 27.6], [-1.58, 0.91, 29.13], [-3.18, 3.68, 7.6], [-3.18, 0.01, 9.15], [-3.18, 3.68, 10.71], [-4.77, 2.75, 13.74], [-4.77, 4.59, 15.3], [-4.77, 2.75, 16.85], [-4.77, 4.59, 19.95], [-3.18, 3.67, 21.5], [-4.77, 4.59, 23.06], [-3.19, 3.65, 26.04], [-3.18, 5.49, 27.59], [-3.18, 3.67, 29.14], [-14.3, 0.93, 7.6], [-14.3, 2.76, 9.15], [-14.3, 0.93, 10.71], [-0.0, 0.0, 13.74], [-0.0, 1.83, 15.3], [-15.89, 0.0, 16.85], [-0.0, 1.83, 19.95], [-14.3, 0.92, 21.5], [-15.89, 1.83, 23.06], [-14.28, 0.91, 26.09], [-14.3, 2.74, 27.65], [-14.32, 0.9, 29.2], [-0.0, 3.68, 7.6], [-0.0, 0.01, 9.15], [-0.0, 3.68, 10.71], [-1.59, 2.75, 13.74], [-1.59, 4.59, 15.3], [-1.59, 2.75, 16.85], [-1.59, 4.59, 19.95], [-0.0, 3.67, 21.5], [-1.59, 4.59, 23.06], [-15.87, 3.65, 26.06], [-15.88, 5.48, 27.61], [-0.02, 3.66, 29.18], [-4.63, 4.41, 52.88], [-2.84, 2.24, 52.64], [-5.46, 2.71, 52.08], [-3.34, 5.27, 51.48], [-13.75, 4.48, 51.51], [-1.45, 4.34, 51.5], [-15.49, 0.84, 50.48], [-7.67, 3.47, 50.62], [-13.72, 3.0, 50.13], [-1.56, 2.8, 50.14], [-11.84, 2.08, 50.12], [-6.07, 0.14, 49.44], [-9.76, 4.63, 49.41], [-4.26, 2.38, 49.44], [-12.47, 5.2, 48.72], [-6.96, 1.77, 48.57], [-10.68, 2.97, 48.65], [-4.87, 4.74, 48.0], [-15.15, 5.38, 47.94], [-3.04, 0.23, 47.92], [-1.26, 3.59, 47.27], [-9.24, 0.86, 47.26], [-15.36, 1.46, 46.65], [-3.2, 1.77, 46.56], [-13.53, 2.44, 46.57], [-7.72, 4.22, 46.03], [-11.46, 5.4, 45.97], [-5.87, 2.06, 45.98], [-14.19, 4.8, 45.14], [-8.66, 2.63, 45.14], [-12.38, 1.53, 45.12], [-6.58, 5.2, 44.59], [-1.01, 4.51, 44.54], [-4.74, 4.26, 44.47], [-2.98, 0.86, 43.83], [-10.92, 3.61, 43.83], [-1.21, 2.95, 43.21], [-4.92, 2.73, 43.11], [-15.25, 2.03, 43.07], [-9.46, 0.19, 42.56], [-13.18, 4.59, 42.51], [-7.63, 2.42, 42.52], [-0.09, 5.17, 41.7], [-10.38, 1.81, 41.7], [-14.13, 3.01, 41.63], [-8.32, 4.77, 41.11], [-2.76, 5.45, 41.11], [-6.48, 0.25, 41.02], [-4.7, 3.61, 40.37], [-12.64, 0.86, 40.38], [-2.92, 1.46, 39.73], [-6.65, 1.77, 39.64], [-1.09, 2.44, 39.65], [-11.17, 4.22, 39.11], [-14.91, 5.4, 39.06], [-9.32, 2.06, 39.06], [-1.75, 4.8, 38.23], [-12.11, 2.63, 38.23], [-15.82, 1.53, 38.2], [-10.03, 5.2, 37.68], [-4.46, 4.51, 37.63], [-8.2, 4.23, 37.54], [-6.43, 0.83, 36.87], [-14.28, 3.66, 36.93], [-4.58, 2.91, 36.34], [-8.4, 2.68, 36.2], [-2.73, 1.98, 36.3], [-12.83, 0.25, 35.47], [-0.67, 4.53, 35.68], [-11.07, 2.48, 35.36], [-3.44, 5.11, 34.89], [-13.81, 1.9, 34.77], [-1.53, 2.86, 34.85], [-11.76, 4.86, 33.93], [-6.14, 5.5, 34.07], [-9.88, 0.29, 33.82], [-8.06, 3.57, 33.56], [-15.79, 0.6, 33.5], [-6.11, 1.56, 32.72], [-9.98, 1.88, 32.58], [-4.26, 2.51, 33.0], [-2.26, 5.39, 32.38], [-4.82, 4.83, 31.54], [-2.8, 1.76, 31.75]], "relaxed_positions_A": [[-11.12, 0.93, 7.6], [-11.12, 2.76, 9.15], [-11.12, 0.93, 10.71], [-12.71, 0.0, 13.74], [-12.71, 1.83, 15.3], [-12.71, 0.0, 16.85], [-12.71, 1.83, 19.95], [-11.12, 0.92, 21.5], [-12.71, 1.83, 23.06], [-11.12, 0.9, 26.13], [-11.13, 2.73, 27.7], [-11.14, 0.89, 29.25], [-12.71, 3.68, 7.6], [-12.71, 0.01, 9.15], [-12.71, 3.68, 10.71], [-14.3, 2.75, 13.74], [-14.3, 4.59, 15.3], [-14.3, 2.75, 16.85], [-14.3, 4.59, 19.95], [-12.71, 3.67, 21.5], [-14.3, 4.59, 23.06], [-12.7, 3.65, 26.13], [-12.71, 5.49, 27.67], [-12.73, 3.65, 29.24], [-7.95, 0.93, 7.6], [-7.95, 2.76, 9.15], [-7.95, 0.93, 10.71], [-9.53, 0.0, 13.74], [-9.53, 1.83, 15.3], [-9.53, 0.0, 16.85], [-9.53, 1.83, 19.95], [-7.94, 0.92, 21.5], [-9.53, 1.83, 23.06], [-7.98, 0.91, 26.12], [-7.96, 2.73, 27.69], [-7.94, 0.9, 29.24], [-9.53, 3.68, 7.6], [-9.54, 0.01, 9.15], [-9.53, 3.68, 10.71], [-11.12, 2.75, 13.74], [-11.12, 4.59, 15.3], [-11.12, 2.75, 16.85], [-11.12, 4.59, 19.95], [-9.53, 3.67, 21.5], [-11.12, 4.59, 23.06], [-9.55, 3.65, 26.14], [-9.55, 5.49, 27.69], [-9.54, 3.65, 29.26], [-4.77, 0.93, 7.6], [-4.77, 2.76, 9.15], [-4.77, 0.93, 10.71], [-6.36, 0.0, 13.74], [-6.36, 1.83, 15.3], [-6.36, 0.0, 16.85], [-6.36, 1.83, 19.95], [-4.77, 0.92, 21.5], [-6.36, 1.83, 23.06], [-4.79, 0.91, 26.07], [-4.77, 2.74, 27.62], [-4.76, 0.91, 29.16], [-6.36, 3.68, 7.6], [-6.36, 0.01, 9.15], [-6.36, 3.68, 10.71], [-7.94, 2.75, 13.74], [-7.94, 4.59, 15.3], [-7.94, 2.75, 16.85], [-7.94, 4.59, 19.95], [-6.36, 3.67, 21.5], [-7.94, 4.59, 23.06], [-6.39, 3.65, 26.1], [-6.37, 5.5, 27.64], [-6.34, 3.66, 29.21], [-1.59, 0.93, 7.6], [-1.59, 2.76, 9.15], [-1.59, 0.93, 10.71], [-3.18, 0.0, 13.74], [-3.18, 1.83, 15.3], [-3.18, 0.0, 16.85], [-3.18, 1.83, 19.95], [-1.59, 0.92, 21.5], [-3.18, 1.83, 23.06], [-1.58, 0.91, 26.05], [-1.59, 2.74, 27.61], [-1.58, 0.91, 29.14], [-3.18, 3.68, 7.6], [-3.18, 0.01, 9.15], [-3.18, 3.68, 10.71], [-4.77, 2.75, 13.74], [-4.77, 4.59, 15.3], [-4.77, 2.75, 16.85], [-4.77, 4.59, 19.95], [-3.18, 3.67, 21.5], [-4.77, 4.59, 23.06], [-3.19, 3.66, 26.06], [-3.18, 5.5, 27.6], [-3.18, 3.67, 29.15], [-14.3, 0.93, 7.6], [-14.3, 2.76, 9.15], [-14.3, 0.93, 10.71], [0.0, 0.0, 13.74], [0.0, 1.83, 15.3], [-15.89, 0.0, 16.85], [0.0, 1.83, 19.95], [-14.3, 0.92, 21.5], [-15.89, 1.83, 23.06], [-14.28, 0.9, 26.1], [-14.3, 2.73, 27.65], [-14.32, 0.9, 29.21], [-0.0, 3.68, 7.6], [-0.0, 0.01, 9.15], [-0.0, 3.68, 10.71], [-1.59, 2.75, 13.74], [-1.59, 4.59, 15.3], [-1.59, 2.75, 16.85], [-1.59, 4.59, 19.95], [0.0, 3.67, 21.5], [-1.59, 4.59, 23.06], [-15.87, 3.65, 26.07], [-15.89, 5.49, 27.62], [-0.02, 3.66, 29.18], [-4.58, 4.41, 52.92], [-2.79, 2.23, 52.68], [-5.41, 2.71, 52.12], [-3.3, 5.27, 51.53], [-13.7, 4.48, 51.55], [-1.4, 4.34, 51.55], [-15.44, 0.83, 50.52], [-7.62, 3.47, 50.66], [-13.67, 3.0, 50.17], [-1.52, 2.79, 50.18], [-11.79, 2.08, 50.16], [-6.02, 0.14, 49.48], [-9.71, 4.63, 49.45], [-4.21, 2.38, 49.48], [-12.43, 5.19, 48.76], [-6.91, 1.77, 48.61], [-10.63, 2.97, 48.69], [-4.83, 4.74, 48.04], [-15.1, 5.38, 47.98], [-2.99, 0.23, 47.96], [-1.21, 3.59, 47.32], [-9.19, 0.86, 47.31], [-15.31, 1.45, 46.69], [-3.15, 1.77, 46.6], [-13.48, 2.44, 46.61], [-7.68, 4.22, 46.07], [-11.42, 5.4, 46.01], [-5.82, 2.06, 46.02], [-14.15, 4.8, 45.18], [-8.62, 2.63, 45.18], [-12.33, 1.53, 45.16], [-6.53, 5.2, 44.63], [-0.97, 4.51, 44.58], [-4.7, 4.26, 44.51], [-2.93, 0.86, 43.88], [-10.87, 3.61, 43.87], [-1.16, 2.95, 43.25], [-4.88, 2.73, 43.16], [-15.21, 2.02, 43.12], [-9.41, 0.19, 42.6], [-13.13, 4.59, 42.55], [-7.59, 2.41, 42.56], [-0.04, 5.17, 41.74], [-10.33, 1.81, 41.74], [-14.08, 3.01, 41.67], [-8.27, 4.77, 41.15], [-2.71, 5.45, 41.16], [-6.44, 0.25, 41.06], [-4.65, 3.61, 40.41], [-12.6, 0.86, 40.42], [-2.87, 1.45, 39.77], [-6.6, 1.77, 39.69], [-1.04, 2.44, 39.69], [-11.12, 4.22, 39.15], [-14.86, 5.4, 39.1], [-9.27, 2.06, 39.1], [-1.71, 4.8, 38.27], [-12.06, 2.63, 38.27], [-15.78, 1.53, 38.24], [-9.98, 5.2, 37.72], [-4.41, 4.51, 37.67], [-8.16, 4.21, 37.56], [-6.41, 0.83, 36.92], [-14.24, 3.66, 36.95], [-4.57, 2.92, 36.36], [-8.37, 2.67, 36.2], [-2.72, 1.96, 36.31], [-12.82, 0.27, 35.46], [-0.66, 4.53, 35.72], [-11.06, 2.51, 35.41], [-3.43, 5.12, 34.9], [-13.79, 1.94, 34.76], [-1.55, 2.87, 34.87], [-11.74, 4.87, 33.92], [-6.15, 5.48, 34.07], [-9.89, 0.33, 33.8], [-8.12, 3.58, 33.57], [-15.82, 0.64, 33.59], [-6.12, 1.55, 32.72], [-9.97, 1.88, 32.47], [-4.27, 2.49, 33.03], [-2.26, 5.38, 32.36], [-4.84, 4.81, 31.58], [-2.82, 1.77, 31.76]], "largest_force_eV_per_A": 0.04}, "notes_on_the_results": {"warnings": ["Na₂S₅'s bare levels, and so the dipole, are those of its partly filled plane, and may be far from a real surface's. So may the line-up, where the crystals hardly bond."]}, "run_times": ["structure search with the learned potential PET-MAD and D3 (204 atoms): 315 s on 16 vCPUs (AMD EPYC).", "r²SCAN+rVV10 potentials and edges of a bulk crystal in our DFT code, 2 runs (3 to 28 atoms): 9 to 12 s each on 16 vCPUs (AMD EPYC).", "HSE06 band edges of a bulk crystal in our DFT code (3 atoms): 17 s on 16 vCPUs (AMD EPYC).", "HSE06 band edges of a bulk crystal in our DFT code (28 atoms): 9 s on 60 vCPUs (AMD EPYC).", "r²SCAN+rVV10 relaxation of a slab in our DFT code, 3 runs (84 to 204 atoms): 62 to 689 s each on 16 vCPUs (AMD EPYC, Intel Xeon).", "r²SCAN+rVV10 single point of a slab in our DFT code, 3 runs (84 to 204 atoms): 40 to 309 s each on 16 vCPUs (AMD EPYC)."]}